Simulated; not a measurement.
{"series": "Adsorption of the hydrides of Si, P, S and Cl on GaN(0001), with OH on three in four of the top Ga atoms and H₂O on the rest", "what_changes": "the element", "about": "These values are gathered from the members' own records, and the series may have further members that aren't given here. A pair of members is compared in the methods that have both. The methods disagree on it if two put it in opposite orders, each by more than any stated margin, and it's otherwise too close to tell if one is within that margin. Signs are counted likewise. A percentage is null where the mean size is within the margin. Agreement between methods doesn't show that they're right.", "quantities": [{"quantity": "adsorption energy, in eV", "methods_and_checks": ["Plane-wave PAW DFT, with one adsorbate in a periodic slab's cell. A learned potential proposed the poses, r²SCAN+rVV10 relaxed the best, and the other functionals took its lowest structure, which they relaxed again on metals and left as it was elsewhere, so another form may be lower in them. Each value is for the lowest structure found in which the adsorbate stays whole, counted from the clean slab and the free adsorbate, and is negative for binding. A member that reacted in every start, or in effect in its lowest structure, is missing. Reactions weren't searched for and no barrier was calculated, so a member with no remark on a lower product may be only metastable too. Members can also differ in their cell, as each one's coverage shows, and unlike surfaces in their slab's thickness and in how fully they're ended."], "members": [{"member": "SiH4", "note": "1.0 per nm²; no bond to the surface; counted from a metastable form of the clean slab; the search also met a lower product of a reaction, at -0.76 eV in r²SCAN+rVV10; its class is unchecked against measurements", "r²SCAN+rVV10": -0.21, "rev-vdW-DF2": -0.18, "RPBE-D3": -0.19, "HSE06-D3": -0.24, "ωB97M-V": -0.23}, {"member": "PH3", "note": "1.0 per nm²; no bond to the surface; counted from a metastable form of the clean slab; its class is unchecked against measurements", "r²SCAN+rVV10": -0.29, "rev-vdW-DF2": -0.27, "RPBE-D3": -0.25, "HSE06-D3": -0.34, "ωB97M-V": -0.27}, {"member": "H2S", "note": "1.0 per nm²; hydrogen-bonded; counted from a metastable form of the clean slab; its class is unchecked against measurements", "r²SCAN+rVV10": -0.38, "rev-vdW-DF2": -0.36, "RPBE-D3": -0.36, "HSE06-D3": -0.41, "ωB97M-V": -0.29}, {"member": "HCl", "note": "1.0 per nm²; hydrogen-bonded; counted from a metastable form of the clean slab; the search also met a lower product of a reaction, at -0.98 eV in r²SCAN+rVV10; its class is unchecked against measurements", "r²SCAN+rVV10": -0.47, "rev-vdW-DF2": -0.42, "RPBE-D3": -0.37, "HSE06-D3": -0.47, "ωB97M-V": -0.32}], "agreement": {"margin": 0.05, "all methods": {"on_each_member's_sign": {"agree": 4, "disagree": 0}, "on_each_pair's_order": {"agree": 2, "disagree": 0, "too_close_to_tell": 4}}, "rev-vdW-DF2 against r²SCAN+rVV10": {"on_each_member's_sign": {"agree": 4, "disagree": 0}, "on_each_pair's_order": {"agree": 6, "disagree": 0}, "mean_difference": 0.03, "mean_absolute_difference_as_percent_of_the_mean_size": 8.9, "mean_absolute_difference_in_changes_between_members_as_percent_of_their_mean_size": 11.5}, "RPBE-D3 against r²SCAN+rVV10": {"on_each_member's_sign": {"agree": 4, "disagree": 0}, "on_each_pair's_order": {"agree": 5, "disagree": 0, "too_close_to_tell": 1}, "mean_difference": 0.045, "mean_absolute_difference_as_percent_of_the_mean_size": 13.3, "mean_absolute_difference_in_changes_between_members_as_percent_of_their_mean_size": 29.9}, "HSE06-D3 against r²SCAN+rVV10": {"on_each_member's_sign": {"agree": 4, "disagree": 0}, "on_each_pair's_order": {"agree": 6, "disagree": 0}, "mean_difference": -0.0275, "mean_absolute_difference_as_percent_of_the_mean_size": 8.1, "mean_absolute_difference_in_changes_between_members_as_percent_of_their_mean_size": 17.2}, "ωB97M-V against r²SCAN+rVV10": {"on_each_member's_sign": {"agree": 4, "disagree": 0}, "on_each_pair's_order": {"agree": 2, "disagree": 0, "too_close_to_tell": 4}, "mean_difference": 0.06, "mean_absolute_difference_as_percent_of_the_mean_size": 20.7, "mean_absolute_difference_in_changes_between_members_as_percent_of_their_mean_size": 66.7}}}]}